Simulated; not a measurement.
{"film": "amorphous In–Ga–Zn oxide (In:Ga:Zn = 3:2:1)", "defect": "an oxygen vacancy", "series": "Oxygen vacancies in amorphous In–Ga–Zn oxide (In:Ga:Zn = 3:2:1), from site to site", "method": "Plane-wave PAW DFT in our DFT code, at the one k-point (¼, ¼, ¼) and at the film's own fixed lattice. r²SCAN found the structures, with the middle of a smooth cutoff at 330 eV in the searches and then at 540 eV. HSE06, DD-PBE0 and HISS are single points at those structures, at 510 eV. DD-PBE0 has 1/ε∞ = 0.267 of exact exchange, by the film's calculated ε∞, and HISS is a double range-separated hybrid. An even number of electrons was relaxed without spin, and then tested for a lower magnetic state in r²SCAN, but in the hybrids only at saddles with a narrow gap. \"HSE06, relaxed\" is no single point, but has each structure converged again in HSE06. At each charge DFT relaxed starting structures about the site, and for a full shell that stayed there a learned potential proposed more. The lowest form at the site was taken, which needn't be the lowest in the cell. Where hops were searched, it then settled, step by step, into any lower minimum that it reaches with its electrons kept, either over less than 0.2 eV or, if that minimum is no hop away, by a way no higher than its lowest hop. Values are for the settled form unless they say otherwise. A vacancy lies at that O site of the perfect film which is left over when all O are matched to those by the least movement, so it can move while trapped electrons stay on some of the same metals. An ionised one often settles at another site, and its main level then includes that move. Annealing, which wasn't done, would let an ionised one find lower sites and the glass close up further about it, and so raise its levels. A hop moves an O or H by over 1.5 Å to another site, or changes what an H is bonded to. It keeps any trapped electrons at every minimum and saddle on its way, and in r²SCAN has a barrier back of at least 0.15 eV. Its barrier is r²SCAN's highest saddle over the start, with no zero-point energy or correction for images. Where it has several, those within 0.1 eV of that one were tested too, and some lower ones, as where its prefactor is large. Its rate adds the waiting time over any of them that lengthens the wait by a quarter or more in some method. An untested one may still be the slowest. A rate is along that one way, and counts no time in any minimum but the start. A hop's end may fall further. A single hop may be undone, so these aren't the activation energies of diffusion. Climbing-image nudged elastic bands (NEBs) ran towards the likeliest neighbouring minima. A saddle was sought at each hump, and any that converged was relaxed down both sides, until saddles, or NEBs with no hump, joined the two ends, or a few rounds had run. The lowest hops found are given, with each sort of end in turn. Rates are from harmonic transition-state theory with quantum modes and no thermal expansion, times Skodje and Truhlar's tunnelling factor for a parabolic barrier. A prefactor is one saddle's rate divided by exp(−barrier/kT), so it includes the zero-point energy, which the barrier leaves out. Every method's rate has r²SCAN's prefactor, in which any other mode within 15 cm⁻¹ of zero counts as 15. The modes are the whole cell's, at the lower cutoff. Structures and charges are r²SCAN's. In, Ga and Zn count as bonded to O within 2.65, 2.35 and 2.5 Å, and to H within 2.45, 2.2 and 2.25. A bond to O is broken or made if it passes that by 0.15 Å on both sides. Coordinates are in Å from the O, the vacant site, the H or the middle of two H.", "film's_making": "The film is modelled by 8 cubic, periodic and stoichiometric cells of 174 atoms, with no surface and no hydrogen of their own. A learned potential cooled each from a melt, at 10 K/ps from 1,900 to 700 K, at no pressure. r²SCAN relaxed the cells to zero pressure, though a cube keeps a shear stress of about 1 GPa, and aged them: it put a vacancy (neutral, and +2) or a proton at each O, or a hydride beside each metal atom, relaxed, undid that and relaxed again, and kept any form that was over 0.04 eV lower with no O–O or metal–metal bond. A wider search can still find lower ones. A sputtered or ALD film isn't made so, and its structure may differ.", "known_errors": "At 34 sites r²SCAN's search was repeated with twice the effort and another seed. Of their 50 lowest barriers, 37 stayed within 0.05 eV. The rest moved by a median of 24%, and three several-fold, mostly as the defect began in another form. At the full cutoff and with opposite finite differences, 12 hops' r²SCAN prefactors moved by 0.08 of a decade (root mean square; 20%), but the harmonic approximation itself wasn't tested. Converged again in cells eight times as large, in r²SCAN at the lower cutoff, 61 barriers moved by 0.10 eV (root mean square; 12% of their mean), and most where the defect rearranges the film widely. Nine more had saddles whose filled level lay over r²SCAN's conduction edge or within 0.3 eV of it, and at least four of those ionised. Even with their electrons kept at the defect, the nine fell by 25% on average (17% in HSE06 at those structures), and two by over 75%. At the same structures, 31 r²SCAN barriers differed in VASP by 0.05 eV (root mean square; 6%). Against the RPA at the same structures, 36 barriers of defects with H were on average 12% lower in r²SCAN, and 7 to 8% in HSE06 and DD-PBE0, while HISS's scattered by 12%. For 24 of bare vacancies, the root mean square difference was 5% in HSE06 and DD-PBE0, 10% in r²SCAN and 14% in HISS. ", "lab_check": "We found no measured barrier or rate that is known to be this defect's, so these values are unchecked. Models of films' anneals and transistors' drift that were built on like calculations have missed their tests against measurements.", "cell": {"atoms": "In36 Ga24 Zn12 O102", "side_Å": 12.99, "film's_density_g/cm³": 6.15}, "site": "cell 3, site 121 (InGa2), an O that was chosen at random, apart from its cell's others", "charges": [{"charge": "+2", "start": {"vacant_O_site_in_the_perfect_film": {"its_metals_(and_how_many_O_each_has)": "Ga at 1.84 Å (4 O), Ga at 1.92 Å (5 O), In at 2.08 Å (6 O)", "Bader_charge_e": -1.29, "electron's_potential_energy_over_the_mean_at_O_eV": 0.33}}, "search": "12 relaxations at neighbouring places, 27 NEBs and 27 saddles, after pooling with another search in this cell", "hops": [{"hop": "the vacancy moves", "saddles_on_the_way": 5, "at_the_highest": "a rearrangement on the way", "film's_change": {"furthest_move": "O by 2.31 Å", "move_over_0.5_Å": "12 O, 3 Zn and 1 In", "bonds_broken": "8 In–O, 3 Ga–O and 6 Zn–O", "bonds_made": "4 In–O, 3 Ga–O and 4 Zn–O"}, "saddle": {"its_unstable_mode_moves_most": "O", "moving_O's_metals": "Zn at 1.93 Å (4 O), In at 2.11 Å (6 O), In at 2.48 Å (6 O)", "atoms_within_3.5_Å_of_the_moving_O_xyz": "O 0.00 0.00 0.00; Zn 0.12 -0.29 1.91; In 0.99 1.86 -0.05; Ga -2.18 1.14 -0.30; In -0.46 -0.02 -2.44; O -0.70 2.02 -1.42; O -2.33 -0.35 -1.38; O 0.20 1.69 2.18; O -0.29 -2.93 0.50; O 1.91 1.27 -1.92; In 1.21 -2.55 -1.01; O -0.39 -2.12 -2.25; O 2.80 -1.34 -0.48; In -2.00 -2.34 -0.72; O -2.87 0.88 1.41; O 1.91 -0.92 2.59; Zn 3.13 -0.36 1.18; O 2.88 1.65 0.98", "imaginary_wavenumber_cm⁻¹": 109}, "end": {"metals_about_the_emptied_site": "In2Ga2"}, "end_over_the_start_eV": {"r²SCAN": 0.43, "HSE06": 0.18, "DD-PBE0": 0.16, "HISS": -0.04, "HSE06, relaxed": 0.15}, "barrier_eV": {"r²SCAN": 0.82, "HSE06": 0.81, "DD-PBE0": 0.82, "HISS": 0.85, "HSE06, relaxed": 0.79}, "barrier's_range_across_methods": {"eV": 0.06, "percent_of_their_mean": 7}, "repeats": [{"method": "r²SCAN in VASP 6.6.1, with its usual PAW potentials (In_d, Ga_d, Zn, O and H), at 600 eV and at the same k-point and structures. Where a filled level lies within 0.5 eV of the conduction edge, the lower of a singlet and a triplet is taken. A charged cell's PBEsol start warns of BRMIX, as it begins from neutral atoms.", "barrier_eV": 0.85}], "zero-point_change_eV": -0.02, "other_saddles_that_slow_it": [{"over_r²SCAN's_highest_eV": {"r²SCAN": -0.02, "HSE06": -0.11, "DD-PBE0": -0.12, "HISS": -0.2}, "imaginary_wavenumber_cm⁻¹": 68, "zero-point_change_eV": 0.02, "prefactor_THz": {"100 °C": 20.0, "250 °C": 23.0, "400 °C": 25.0}}, {"over_r²SCAN's_highest_eV": {"r²SCAN": -0.13, "HSE06": -0.07, "DD-PBE0": -0.06, "HISS": -0.01}, "imaginary_wavenumber_cm⁻¹": 88, "zero-point_change_eV": -0.05, "prefactor_THz": {"100 °C": 210.0, "250 °C": 180.0, "400 °C": 160.0}}], "rates": {"100 °C": {"prefactor_THz": 79.0, "log10_of_the_rate_per_second": {"r²SCAN": 2.3, "HSE06": 2.9, "DD-PBE0": 2.8, "HISS": 2.3, "HSE06, relaxed": 3.1}, "range_in_decades": 0.9}, "250 °C": {"prefactor_THz": 77.0, "log10_of_the_rate_per_second": {"r²SCAN": 5.5, "HSE06": 6.0, "DD-PBE0": 5.9, "HISS": 5.6, "HSE06, relaxed": 6.1}, "range_in_decades": 0.7}, "400 °C": {"prefactor_THz": 76.0, "log10_of_the_rate_per_second": {"r²SCAN": 7.2, "HSE06": 7.6, "DD-PBE0": 7.6, "HISS": 7.4, "HSE06, relaxed": 7.7}, "range_in_decades": 0.5}}, "notes": ["Its rates count the other saddles given too, while the barrier and the prefactor beside them are those of r²SCAN's highest alone. A height over it is from single points at both saddles, as the search left them, with spin tested only at a narrow gap. Relaxed HSE06 takes HSE06's."]}, {"hop": "the vacancy moves", "saddles_on_the_way": 4, "at_the_highest": "a rearrangement on the way", "film's_change": {"furthest_move": "O by 2.10 Å", "move_over_0.5_Å": "27 O, 5 Ga and 5 Zn", "bonds_broken": "8 In–O, 6 Ga–O and 6 Zn–O", "bonds_made": "11 In–O, 6 Ga–O and 7 Zn–O"}, "saddle": {"its_unstable_mode_moves_most": "O", "moving_O's_metals": "Ga at 1.83 Å (4 O), Ga at 1.87 Å (5 O)", "atoms_within_3.5_Å_of_the_moving_O_xyz": "O 0.00 0.00 0.00; Ga 1.11 -1.08 -0.97; Ga -1.75 -0.10 0.67; O -2.09 1.53 -0.22; O -1.28 -2.05 1.07; Zn -0.54 2.07 -1.65; In 0.54 -1.71 2.04; O 1.33 -2.54 0.22; O 2.66 -0.09 -1.11; O 0.13 -2.36 -2.08; O -1.91 0.24 2.59; O 1.08 0.72 3.18", "imaginary_wavenumber_cm⁻¹": 134}, "end": {"metals_about_the_emptied_site": "Ga2Zn"}, "end_over_the_start_eV": {"r²SCAN": 1.07, "HSE06": 1.19, "DD-PBE0": 1.2, "HISS": 1.27, "HSE06, relaxed": 1.18}, "barrier_eV": {"r²SCAN": 1.33, "HSE06": 1.46, "DD-PBE0": 1.47, "HISS": 1.52, "HSE06, relaxed": 1.45}, "barrier's_range_across_methods": {"eV": 0.19, "percent_of_their_mean": 13}, "zero-point_change_eV": -0.03, "rates": {"100 °C": {"prefactor_THz": 34.0, "log10_of_the_rate_per_second": {"r²SCAN": -4.4, "HSE06": -6.2, "DD-PBE0": -6.3, "HISS": -7.0, "HSE06, relaxed": -6.1}, "range_in_decades": 2.6}, "250 °C": {"prefactor_THz": 33.0, "log10_of_the_rate_per_second": {"r²SCAN": 0.7, "HSE06": -0.6, "DD-PBE0": -0.6, "HISS": -1.1, "HSE06, relaxed": -0.5}, "range_in_decades": 1.8}, "400 °C": {"prefactor_THz": 33.0, "log10_of_the_rate_per_second": {"r²SCAN": 3.6, "HSE06": 2.6, "DD-PBE0": 2.5, "HISS": 2.1, "HSE06, relaxed": 2.6}, "range_in_decades": 1.4}}}, {"hop": "the vacancy moves", "saddles_on_the_way": 3, "film's_change": {"furthest_move": "O by 1.53 Å", "move_over_0.5_Å": "23 O, 4 Zn, 5 Ga and 3 In", "bonds_broken": "9 In–O, 5 Ga–O and 7 Zn–O", "bonds_made": "9 In–O, 5 Ga–O and 5 Zn–O"}, "saddle": {"its_unstable_mode_moves_most": "O", "moving_O's_metals": "Ga at 1.82 Å (4 O), In at 2.08 Å (6 O)", "atoms_within_3.5_Å_of_the_moving_O_xyz": "O 0.00 0.00 0.00; Ga -1.40 0.96 0.66; In -0.01 -2.06 -0.28; O -1.34 2.52 -0.40; O -2.79 -0.37 0.70; Ga 1.93 2.16 0.48; Ga -1.73 -0.44 -2.33; O 1.87 -2.13 0.83; O -0.87 -2.16 1.92; In 0.89 -1.35 2.61; O -1.79 -2.08 -1.56; O 0.63 2.71 1.62; O 3.22 0.78 0.42; O -1.75 1.50 2.43; O 1.98 2.37 -1.34", "imaginary_wavenumber_cm⁻¹": 149}, "end": {"metals_about_the_emptied_site": "In2Ga2"}, "end_over_the_start_eV": {"r²SCAN": 0.68, "HSE06": 0.57, "DD-PBE0": 0.56, "HISS": 0.4, "HSE06, relaxed": 0.54}, "barrier_eV": {"r²SCAN": 1.45, "HSE06": 1.41, "DD-PBE0": 1.4, "HISS": 1.27, "HSE06, relaxed": 1.4}, "barrier's_range_across_methods": {"eV": 0.18, "percent_of_their_mean": 13}, "zero-point_change_eV": 0.02, "rates": {"100 °C": {"prefactor_THz": 120.0, "log10_of_the_rate_per_second": {"r²SCAN": -5.5, "HSE06": -4.9, "DD-PBE0": -4.8, "HISS": -3.1, "HSE06, relaxed": -4.8}, "range_in_decades": 2.4}, "250 °C": {"prefactor_THz": 150.0, "log10_of_the_rate_per_second": {"r²SCAN": 0.2, "HSE06": 0.6, "DD-PBE0": 0.7, "HISS": 2.0, "HSE06, relaxed": 0.7}, "range_in_decades": 1.7}, "400 °C": {"prefactor_THz": 170.0, "log10_of_the_rate_per_second": {"r²SCAN": 3.4, "HSE06": 3.7, "DD-PBE0": 3.8, "HISS": 4.7, "HSE06, relaxed": 3.8}, "range_in_decades": 1.4}}}]}, {"charge": "0", "start": {"vacant_O_site_in_the_perfect_film": {"its_metals_(and_how_many_O_each_has)": "Ga at 1.84 Å (4 O), Ga at 1.92 Å (5 O), In at 2.08 Å (6 O)", "Bader_charge_e": -1.29, "electron's_potential_energy_over_the_mean_at_O_eV": 0.33}, "trapped_electrons": {"of_the_highest_filled_level": "Ga with 3 O has 23% (and gains 0.68 e), In with 5 O has 14% (and gains 0.38 e)", "closest_of_those_metals": "Ga–In at 2.63 Å, against 2.95 in the perfect film"}}, "search": "13 relaxations at neighbouring places, 13 NEBs and 16 saddles", "ionising": "It can give electrons to the conduction band. In r²SCAN the lowest such way found has its top 0.21 eV over the start. That is only an upper bound, and has no rate, since the band lies well over its true edge at this k-point.", "hops": "None with a converged saddle and its electrons trapped all the way was found within about 3.5 eV, which doesn't show that there is none."}], "note_on_the_runs": "A run of rough relaxations has up to four, with the time of all and the steps of the longest.", "run_times": ["rough r²SCAN relaxations of a search, in our DFT code, 7 runs (173 atoms): 43 to 458 s each on 8 vCPUs (AMD EPYC).", "rough r²SCAN bands, with their saddles and descents, in our DFT code, 40 runs (173 atoms): 93 to 1,834 s each on 8 vCPUs (AMD EPYC).", "a rough r²SCAN saddle and its descents, in our DFT code, 3 runs (173 atoms): 498 to 592 s each on 4 vCPUs (AMD EPYC 9755, Intel Xeon).", "r²SCAN saddle search and single point, in our DFT code, 4 runs (173 atoms): 204 to 593 s each on 8 vCPUs (AMD EPYC).", "single points in HSE06, DD-PBE0, HISS, with the search for lower states, in our DFT code, 2 runs (173 atoms): 39 to 40 s each on one H100.", "HSE06 saddle search and single point, in our DFT code (173 atoms): 31 s on one H100.", "r²SCAN relaxation and single point, in our DFT code, 3 runs (173 atoms): 156 to 245 s each on 8 vCPUs (AMD EPYC).", "HSE06 relaxation and single point, in our DFT code (173 atoms): 23 s on one H100.", "the whole cell's rough r²SCAN force constants, by finite differences, in our DFT code, 3 runs (173 atoms): 165 to 185 s each on one H200.", "the whole cell's rough r²SCAN force constants, by finite differences, in our DFT code, 4 runs (173 atoms): 186 to 197 s each on one H100.", "single points in HSE06, DD-PBE0, HISS, with the search for lower states, in our DFT code, 4 runs (173 atoms): 37 to 47 s each on one H200.", "HSE06 saddle search and single point, in our DFT code, 2 runs (173 atoms): 27 to 30 s each on one H200.", "HSE06 relaxation and single point, in our DFT code, 2 runs (173 atoms): 23 to 25 s each on one H200.", "single points in r²SCAN, HSE06, DD-PBE0, HISS, with the search for lower states, in our DFT code, 4 runs (173 atoms): 41 to 43 s each on one H100."]}